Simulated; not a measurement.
{"formula": "ScNi12", "space_group": "I4/mmm", "property": "magnetic ground state among collinear orders", "method": {"name": "r²SCAN", "program": "dft", "known_error": "On metals of V to Ni other than oxides and halides in our tests, it told rightly whether a magnet has a net moment or is an antiferromagnet in 82 of 96, made strong magnets' net moments 14% too large on average, and gave moments to 13 of 22 that have no magnetic order. Its competing phases and elements may have used any of our builds. Put on one zero, their energies agreed within 0.13 meV per atom in nine of ten, but about one magnetic run in fifty ended in another state."}, "notes": ["The moments are spins alone, and a site's is that within a sphere whose radius is about 0.4 of its atom's shortest bond.", "A label such as Ni1 counts that element's sites, in the structure's order.", "Moments that are too large can reverse the polarisation's sign, as they do in iron.", "In our tests r²SCAN made most magnetic metals' net moments too large, a few by over half. A weak moment can be several times too large, and even a large one may not be real."], "caution": "Some of these results are doubtful; see the notes after them.", "values": {"magnetic_order": "ferromagnetic", "kind_of_order_is_decided_in_this_method": true, "net_moment_μB_per_formula_unit": 7.11, "magnetisation_T": 0.55, "site_moments_μB": {"Sc": -0.15, "Ni1": 0.66, "Ni2": 0.73, "Ni3": 0.64}, "spin_polarisation_at_fermi_level_percent": -76, "list_of_orders": [{"order": "parallel spins", "energy_meV_per_magnetic_atom": 0}, {"order": "spins opposed in half of the Ni1–Ni2 pairs at 2.46 Å and all of the Ni2–Ni2 pairs at 2.84 Å (0.3 to 0.7 μB on only 2/3 of the Ni)", "energy_meV_per_magnetic_atom": 46}, {"order": "spins opposed in none of the Ni3–Ni3 pairs at 2.48 Å, half of the Ni2–Ni3 pairs at 2.56 Å, all of the Ni2–Ni2 pairs at 2.84 Å and 2/3 of the Ni2–Ni3 pairs at 4.06 Å (0.6 μB on only 2/3 of the Ni)", "energy_meV_per_magnetic_atom": 46}]}, "structure": {"cell": {"a": 8.054, "c": 4.607}, "sites": [["Sc", "2a", 0, 0, 0], ["Ni", "8f", 0.25, 0.25, 0.25], ["Ni", "8i", 0.3535, 0, 0], ["Ni", "8j", 0.2823, 0.5, 0]], "relaxed_in": "r²SCAN", "starting_structure": "a guess, made by putting other elements into a structure that a learned potential had relaxed, and scaling its cell"}, "ground_state": {"method": "r²SCAN", "program": "dft", "energy_above_hull_meV_per_atom": 55}, "notes_on_the_results": {"notes": ["By their coarse meshes of k-points, the list's energies can be several meV off.", "The polarisation is averaged over about 0.1 eV, and is negative since it favours the minority spin.", "This is the lowest state found from 21 collinear starts. The list's distances and energies, per Ni, are from rougher runs with fewer k-points, on the structure relaxed from parallel spins. With the two compared states relaxed and with the full k-points, the best other state lies 45 meV per Ni higher. The list leaves out further states, from +47 up."]}}